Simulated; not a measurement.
{"film": "amorphous Ga₂O₃", "defect": "one H in an oxygen vacancy", "series": "Single H atoms in oxygen vacancies in amorphous Ga₂O₃, from site to site", "method": "Plane-wave PAW DFT in our DFT code, at the one k-point (¼, ¼, ¼) and at the film's own fixed lattice. r²SCAN found the structures, with the middle of a smooth cutoff at 330 eV in the searches and then at 540 eV. HSE06, DD-PBE0 and HISS are single points at those structures, at 510 eV. DD-PBE0 has 1/ε∞ = 0.307 of exact exchange, by the film's calculated ε∞, and HISS is a double range-separated hybrid. An even number of electrons was relaxed without spin, and then tested for a lower magnetic state in r²SCAN, but in the hybrids only at saddles with a narrow gap. \"HSE06, relaxed\" is no single point, but has each structure converged again in HSE06. At each charge DFT relaxed starting structures about the site, and for a full shell that stayed there a learned potential proposed more. The lowest form at the site was taken, which needn't be the lowest in the cell. Where hops were searched, it then settled, step by step, into any lower minimum that it reaches with its electrons kept, either over less than 0.2 eV or, if that minimum is no hop away, by a way no higher than its lowest hop. Values are for the settled form unless they say otherwise. Only forms with the H on metal were searched, and a hydroxyl beside trapped electrons may lie lower. Further electrons count as the defect's if a metal within 4.2 Å of the H has a good share of them, so their trap may be a new bond beside it. Some starts at −1 moved metals or an O by 1 to 3 Å to make room for one, and how fast such a form arises is unknown. The learned potential followed up only the first round of those starts, and only where that gave a new or lower form. A hop moves an O or H by over 1.5 Å to another site, or changes what an H is bonded to. It keeps any trapped electrons at every minimum and saddle on its way, and in r²SCAN has a barrier back of at least 0.15 eV. Its barrier is r²SCAN's highest saddle over the start, with no zero-point energy or correction for images. Where it has several, those within 0.1 eV of that one were tested too, and some lower ones, as where its prefactor is large. Its rate adds the waiting time over any of them that lengthens the wait by a quarter or more in some method. An untested one may still be the slowest. A rate is along that one way, and counts no time in any minimum but the start. A hop's end may fall further. A single hop may be undone, so these aren't the activation energies of diffusion. Climbing-image nudged elastic bands (NEBs) ran towards the likeliest neighbouring minima. A saddle was sought at each hump, and any that converged was relaxed down both sides, until saddles, or NEBs with no hump, joined the two ends, or a few rounds had run. The lowest hops found are given, with each sort of end in turn. Rates are from harmonic transition-state theory with quantum modes and no thermal expansion, times Skodje and Truhlar's tunnelling factor for a parabolic barrier. A prefactor is one saddle's rate divided by exp(−barrier/kT), so it includes the zero-point energy, which the barrier leaves out. Every method's rate has r²SCAN's prefactor, in which any other mode within 15 cm⁻¹ of zero counts as 15. The modes are the whole cell's, at the lower cutoff. Structures and charges are r²SCAN's. In, Ga and Zn count as bonded to O within 2.65, 2.35 and 2.5 Å, and to H within 2.45, 2.2 and 2.25. A bond to O is broken or made if it passes that by 0.15 Å on both sides. Coordinates are in Å from the O, the vacant site, the H or the middle of two H.", "film's_making": "The film is modelled by 8 cubic, periodic and stoichiometric cells of 180 atoms, with no surface and no hydrogen of their own. A learned potential cooled each from a melt, at 10 K/ps from 1,900 to 700 K, at no pressure. r²SCAN relaxed the cells to zero pressure, though a cube keeps a shear stress of about 1 GPa, and aged them: it put a vacancy (neutral, and +2) or a proton at each O, or a hydride beside each metal atom, relaxed, undid that and relaxed again, and kept any form that was over 0.04 eV lower with no O–O or metal–metal bond. A wider search can still find lower ones. A sputtered or ALD film isn't made so, and its structure may differ.", "known_errors": "At 34 sites r²SCAN's search was repeated with twice the effort and another seed. Of their 50 lowest barriers, 37 stayed within 0.05 eV. The rest moved by a median of 24%, and three several-fold, mostly as the defect began in another form. At the full cutoff and with opposite finite differences, 12 hops' r²SCAN prefactors moved by 0.08 of a decade (root mean square; 20%), but the harmonic approximation itself wasn't tested. Converged again in cells eight times as large, in r²SCAN at the lower cutoff, 61 barriers moved by 0.10 eV (root mean square; 12% of their mean), and most where the defect rearranges the film widely. Nine more had saddles whose filled level lay over r²SCAN's conduction edge or within 0.3 eV of it, and at least four of those ionised. Even with their electrons kept at the defect, the nine fell by 25% on average (17% in HSE06 at those structures), and two by over 75%. At the same structures, 31 r²SCAN barriers differed in VASP by 0.05 eV (root mean square; 6%). Against the RPA at the same structures, 36 barriers of defects with H were on average 12% lower in r²SCAN, and 7 to 8% in HSE06 and DD-PBE0, while HISS's scattered by 12%. For 24 of bare vacancies, the root mean square difference was 5% in HSE06 and DD-PBE0, 10% in r²SCAN and 14% in HISS.", "lab_check": "We found no measured barrier or rate that is known to be this defect's, so these values are unchecked. Models of films' anneals and transistors' drift that were built on like calculations have missed their tests against measurements.", "cell": {"atoms": "Ga72 O108", "side_Å": 12.96, "film's_density_g/cm³": 5.26}, "site": "cell 8, site 129 (Ga3), an O that was chosen at random, apart from its cell's others", "charges": [{"charge": "+1", "start": {"vacant_O_site_in_the_perfect_film": {"its_metals_(and_how_many_O_each_has)": "Ga at 1.85 Å (4 O), Ga at 1.92 Å (5 O), Ga at 1.95 Å (5 O)", "Bader_charge_e": -1.32, "electron's_potential_energy_over_the_mean_at_O_eV": 0.2}, "hydrogen_is": "H on metal", "hydrogen": [{"nearest_O_Å": 2.498, "its_metals": "Ga at 1.59 Å (3 O), Ga at 2.15 Å (4 O)", "Bader_charge_e": -0.46}]}, "search": "36 relaxations at neighbouring places, 29 NEBs and 32 saddles", "hops": [{"hop": "from H on metal to a hydroxyl", "saddles_on_the_way": 3, "H_moves_Å": [1.12], "film's_change": {"furthest_move": "Ga by 0.95 Å", "move_over_0.5_Å": "1 Ga and 3 O", "bonds_broken": "3 Ga–O", "bonds_made": "1 Ga–O"}, "saddle": {"its_unstable_mode_moves_most": "H", "hydrogen": [{"nearest_O_Å": 1.237, "next_O_Å": 2.63, "between_those_O_Å": 3.33, "nearest_O's_metals": "Ga at 1.85 Å (4 O), Ga at 1.85 Å (4 O)", "Bader_charge_e": 0.18}], "atoms_within_3.5_Å_of_the_moving_H_xyz": "H 0.00 0.00 0.00; O -0.84 -0.76 -0.50; Ga 1.56 0.99 -0.15; Ga 0.50 -1.91 -1.04; Ga 0.51 -1.24 2.07; O -0.98 2.29 0.83; Ga -2.53 -0.04 -0.74; O 1.03 1.52 -1.98; O 1.23 -2.32 0.69; O -0.23 0.38 2.84; O 1.87 -1.10 -1.94; O -2.80 0.27 1.11; Ga -1.74 1.25 2.19; O 1.88 2.74 0.72; O 3.33 0.54 -0.40; O -2.57 1.60 -1.59", "imaginary_wavenumber_cm⁻¹": 1126}, "end": {"hydrogen_is": "a hydroxyl", "hydrogen": [{"nearest_O_Å": 0.998, "next_O_Å": 2.66, "between_those_O_Å": 2.77, "nearest_O's_metals": "Ga at 1.88 Å (4 O), Ga at 1.90 Å (4 O)", "Bader_charge_e": 0.51}], "trapped_electrons": {"of_the_highest_filled_level": "Ga with 3 O has 24% (and gains 0.80 e), Ga with 4 O has 12% (and gains 0.36 e)", "closest_of_those_metals": "Ga–Ga at 2.92 Å, against 3.45 in the perfect film"}}, "end_over_the_start_eV": {"r²SCAN": 1.22, "HSE06": 1.23, "DD-PBE0": 1.32, "HISS": 1.53, "HSE06, relaxed": 1.23}, "barrier_eV": {"r²SCAN": 1.45, "HSE06": 1.51, "DD-PBE0": 1.59, "HISS": 1.76, "HSE06, relaxed": 1.51}, "barrier's_range_across_methods": {"eV": 0.3, "percent_of_their_mean": 19}, "zero-point_change_eV": -0.08, "rates": {"100 °C": {"prefactor_THz": 190.0, "log10_of_the_rate_per_second": {"r²SCAN": -5.4, "HSE06": -6.1, "DD-PBE0": -7.2, "HISS": -9.5, "HSE06, relaxed": -6.2}, "range_in_decades": 4.1, "H's_rate_over_D's": 2.8}, "250 °C": {"prefactor_THz": 75.0, "log10_of_the_rate_per_second": {"r²SCAN": -0.1, "HSE06": -0.7, "DD-PBE0": -1.5, "HISS": -3.1, "HSE06, relaxed": -0.7}, "range_in_decades": 2.9, "H's_rate_over_D's": 2.0}, "400 °C": {"prefactor_THz": 50.0, "log10_of_the_rate_per_second": {"r²SCAN": 2.8, "HSE06": 2.4, "DD-PBE0": 1.8, "HISS": 0.5, "HSE06, relaxed": 2.4}, "range_in_decades": 2.3, "H's_rate_over_D's": 1.8}}}, {"hop": "from H on metal to a hydroxyl", "saddles_on_the_way": 1, "H_moves_Å": [1.74], "film's_change": {"furthest_move": "Ga by 0.83 Å", "move_over_0.5_Å": "1 Ga and 1 O", "bonds_broken": "1 Ga–O", "bonds_made": "1 Ga–O"}, "saddle": {"its_unstable_mode_moves_most": "H", "hydrogen": [{"nearest_O_Å": 1.303, "next_O_Å": 2.56, "between_those_O_Å": 2.83, "nearest_O's_metals": "Ga at 1.84 Å (4 O), Ga at 1.88 Å (4 O)", "its_metals": "Ga at 1.80 Å (3 O)", "Bader_charge_e": 0.15}], "atoms_within_3.5_Å_of_the_moving_H_xyz": "H 0.00 0.00 0.00; O -0.80 0.93 0.44; Ga 1.68 -0.06 -0.66; Ga 0.41 2.02 1.31; O 1.94 1.62 0.38; O 0.01 -0.81 2.45; Ga -1.98 1.79 -0.74; O 1.21 0.48 -2.46; O -2.55 -0.99 0.62; Ga -1.82 -0.40 2.20; Ga -2.42 -1.20 -1.22; Ga 0.67 -2.79 -1.26; O -2.41 0.46 -1.98; Ga 0.73 -2.45 1.89; O -1.16 -2.46 -1.65; Ga 0.03 1.80 -2.96; O -0.89 2.89 -1.70", "imaginary_wavenumber_cm⁻¹": 1251}, "end": {"hydrogen_is": "a hydroxyl", "hydrogen": [{"nearest_O_Å": 0.983, "next_O_Å": 2.43, "between_those_O_Å": 2.64, "nearest_O's_metals": "Ga at 1.86 Å (4 O), Ga at 1.90 Å (4 O)", "Bader_charge_e": 0.56}], "trapped_electrons": {"of_the_highest_filled_level": "Ga with 3 O has 25% (and gains 0.87 e), Ga with 4 O has 10% (and gains 0.27 e)", "closest_of_those_metals": "Ga–Ga at 2.73 Å, against 3.05 in the perfect film"}}, "end_over_the_start_eV": {"r²SCAN": 1.26, "HSE06": 1.27, "DD-PBE0": 1.36, "HISS": 1.58, "HSE06, relaxed": 1.26}, "barrier_eV": {"r²SCAN": 1.65, "HSE06": 1.74, "DD-PBE0": 1.85, "HISS": 2.06, "HSE06, relaxed": 1.74}, "barrier's_range_across_methods": {"eV": 0.4, "percent_of_their_mean": 22}, "zero-point_change_eV": -0.11, "rates": {"100 °C": {"prefactor_THz": 920.0, "log10_of_the_rate_per_second": {"r²SCAN": -7.4, "HSE06": -8.5, "DD-PBE0": -10.0, "HISS": -12.8, "HSE06, relaxed": -8.5}, "range_in_decades": 5.5, "H's_rate_over_D's": 3.6}, "250 °C": {"prefactor_THz": 260.0, "log10_of_the_rate_per_second": {"r²SCAN": -1.5, "HSE06": -2.3, "DD-PBE0": -3.4, "HISS": -5.4, "HSE06, relaxed": -2.3}, "range_in_decades": 3.9, "H's_rate_over_D's": 2.2}, "400 °C": {"prefactor_THz": 160.0, "log10_of_the_rate_per_second": {"r²SCAN": 1.8, "HSE06": 1.2, "DD-PBE0": 0.4, "HISS": -1.2, "HSE06, relaxed": 1.2}, "range_in_decades": 3.0, "H's_rate_over_D's": 1.8}}}, {"hop": "H moves among the metals", "saddles_on_the_way": 3, "H_moves_Å": [4.37], "film's_change": {"furthest_move": "Ga by 1.09 Å", "move_over_0.5_Å": "2 Ga and 2 O", "bonds_broken": "1 Ga–O", "bonds_made": "2 Ga–O"}, "saddle": {"its_unstable_mode_moves_most": "H", "hydrogen": [{"nearest_O_Å": 2.276, "its_metals": "Ga at 1.69 Å (4 O), Ga at 2.10 Å (4 O), Ga at 2.18 Å (4 O)", "Bader_charge_e": -0.49}], "atoms_within_3.5_Å_of_the_moving_H_xyz": "H 0.00 0.00 0.00; Ga -0.81 -1.35 0.62; Ga 1.98 -0.27 0.65; Ga -0.12 2.16 0.31; O -1.40 1.57 -0.87; O 0.92 -1.48 1.47; O 1.54 1.52 0.96; O -1.88 -1.30 -0.92; O 0.26 -0.25 -2.92; Ga -1.08 0.99 -2.62; Ga -2.91 0.27 -0.71; O 2.71 -1.08 -0.89; O -1.88 -1.20 2.16; Ga 2.06 -0.71 -2.60; O 0.70 3.18 -1.07; O -0.84 -3.24 0.87", "imaginary_wavenumber_cm⁻¹": 208}, "end": {"hydrogen_is": "H on metal", "hydrogen": [{"nearest_O_Å": 2.615, "its_metals": "Ga at 1.59 Å (4 O)", "Bader_charge_e": -0.43}]}, "end_over_the_start_eV": {"r²SCAN": 0.86, "HSE06": 0.9, "DD-PBE0": 0.9, "HISS": 0.97, "HSE06, relaxed": 0.89}, "barrier_eV": {"r²SCAN": 1.71, "HSE06": 1.74, "DD-PBE0": 1.76, "HISS": 1.89, "HSE06, relaxed": 1.73}, "barrier's_range_across_methods": {"eV": 0.18, "percent_of_their_mean": 10}, "zero-point_change_eV": -0.03, "rates": {"100 °C": {"prefactor_THz": 5.0, "log10_of_the_rate_per_second": {"r²SCAN": -10.4, "HSE06": -10.7, "DD-PBE0": -11.1, "HISS": -12.9, "HSE06, relaxed": -10.7}, "range_in_decades": 2.5, "H's_rate_over_D's": 1.3}, "250 °C": {"prefactor_THz": 4.1, "log10_of_the_rate_per_second": {"r²SCAN": -3.9, "HSE06": -4.1, "DD-PBE0": -4.4, "HISS": -5.6, "HSE06, relaxed": -4.1}, "range_in_decades": 1.8, "H's_rate_over_D's": 1.2}, "400 °C": {"prefactor_THz": 3.7, "log10_of_the_rate_per_second": {"r²SCAN": -0.2, "HSE06": -0.4, "DD-PBE0": -0.6, "HISS": -1.6, "HSE06, relaxed": -0.4}, "range_in_decades": 1.4, "H's_rate_over_D's": 1.2}}}]}], "note_on_the_runs": "A run of rough relaxations has up to four, with the time of all and the steps of the longest.", "run_times": ["rough r²SCAN relaxations of a search, in our DFT code, 9 runs (180 atoms): 401 to 592 s each on 8 vCPUs (AMD EPYC).", "rough r²SCAN bands, with their saddles and descents, in our DFT code, 29 runs (180 atoms): 178 to 1,811 s each on 8 vCPUs (AMD EPYC).", "r²SCAN saddle search and single point, in our DFT code, 3 runs (180 atoms): 311 to 349 s each on 8 vCPUs (AMD EPYC).", "single points in HSE06, DD-PBE0, HISS, with the search for lower states, in our DFT code, 6 runs (180 atoms): 47 to 60 s each on one H200.", "HSE06 saddle search and single point, in our DFT code, 3 runs (180 atoms): 25 to 33 s each on one H200.", "r²SCAN relaxation and single point, in our DFT code, 3 runs (180 atoms): 257 to 325 s each on 8 vCPUs (AMD EPYC).", "HSE06 relaxation and single point, in our DFT code, 3 runs (180 atoms): 25 to 28 s each on one H200.", "the whole cell's rough r²SCAN force constants, by finite differences, in our DFT code, 4 runs (180 atoms): 173 to 210 s each on one H200."]}